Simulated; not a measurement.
{"material": "amorphous Ge₃₁Si₂₀S₄₀.₂Se₈.₈", "family": "chalcogenide glasses", "design": {"Ge": 31, "As": 0, "Sb": 0, "Si": 20, "Ga": 0, "chalcogens": {"S": 82, "Se": 18}}, "nominal_atomic_percent": {"Ge": 31, "Si": 20, "S": 40.18, "Se": 8.82}, "method": "One small cell of this glass, which a learned potential quenched from the melt. r²SCAN-D3 in the DFT code relaxed the atoms without spin, in a cell whose volume the potential had set, and HSE06 was run on the result. A gap lies between a cell's highest filled and lowest empty levels at Γ. The gap without tail states leaves about four orbitals per hundred atoms out of each band. The formation energy is from the elements' crystals, with no correction. The quench is many orders of magnitude faster than any real melt's, and the glass has no hydrogen or pores, so a deposited film may be denser or lighter. This composition may crystallise or unmix when it is really melted. In tests r²SCAN-D3 lowered the potential's resting cells by 20 to 75 meV/atom, so the potential's structures are approximate.", "check_against_measurements": "None of these values has been checked against measurements.", "atoms_in_the_cell": {"Ge": 25, "S": 32, "Se": 7, "Si": 16}, "shows_crystalline_order": false, "formation_energy_ev_per_atom": -0.285, "r2scan_gap_ev": 1.319, "r2scan_gap_without_tail_states_ev": 1.985, "hse06_gap_ev": 1.68, "hse06_gap_without_tail_states_ev": 2.447, "relaxation": {"converged": true, "steps": 22, "energy_change_ev": -3.653, "largest_force_left_ev_per_angstrom": 0.046}, "structure_from_the_learned_potential": {"cubic_cell_side_angstrom": 13.164, "positions_angstrom": {"Ge": [[11.418, 5.384, 5.544], [11.117, 0.095, 11.113], [10.125, 7.152, 4.413], [4.387, 8.014, 3.36], [4.434, 10.839, 5.364], [5.78, 4.558, 7.03], [2.335, 7.835, 4.738], [1.777, 6.535, 12.884], [4.9, 5.59, 2.956], [11.773, 11.529, 6.104], [8.087, 11.343, 12.629], [4.236, 4.4, 5.084], [10.713, 9.619, 4.831], [9.927, 3.564, 6.464], [1.246, 10.808, 12.791], [10.193, 3.133, 12.015], [2.262, 5.64, 5.908], [2.297, 9.77, 6.266], [2.67, 6.37, 8.353], [2.271, 13.153, 3.968], [3.926, 1.831, 4.894], [8.058, 5.25, 6.433], [12.036, 11.458, 12.573], [0.744, 8.135, 2.865], [0.781, 11.283, 4.967]], "S": [[10.534, 6.917, 2.206], [1.117, 1.423, 2.589], [5.289, 9.235, 13.004], [2.754, 5.275, 1.784], [10.48, 2.916, 1.163], [2.255, 4.562, 9.779], [5.88, 11.347, 7.111], [0.575, 11.844, 9.214], [10.759, 0.139, 5.063], [4.465, 2.257, 1.579], [12.634, 9.982, 3.392], [5.185, 2.616, 10.224], [4.841, 5.12, 12.332], [9.045, 0.648, 12.148], [2.097, 2.757, 12.614], [3.772, 11.524, 2.16], [10.227, 3.972, 8.713], [10.728, 9.61, 12.355], [10.596, 6.748, 10.659], [9.076, 10.561, 3.553], [3.575, 10.001, 9.907], [10.419, 13.111, 8.966], [4.387, 12.704, 12.045], [12.864, 5.648, 0.279], [5.81, 9.169, 4.626], [5.963, 0.773, 4.642], [8.391, 0.542, 2.517], [7.27, 1.22, 7.856], [11.245, 12.6, 1.528], [3.986, 1.245, 7.31], [8.823, 7.01, 7.705], [10.603, 9.678, 8.846]], "Se": [[0.512, 8.286, 10.24], [7.873, 6.282, 4.302], [12.44, 6.478, 7.445], [12.326, 2.065, 11.426], [12.965, 4.642, 3.851], [6.955, 11.007, 10.531], [5.201, 6.128, 8.889]], "Si": [[4.287, 4.551, 10.333], [10.5, 6.075, 8.638], [2.892, 12.367, 0.364], [1.516, 10.338, 10.477], [4.894, 10.721, 11.471], [9.796, 0.957, 1.006], [5.842, 0.2, 6.656], [1.752, 8.783, 0.805], [11.423, 8.703, 10.545], [11.7, 11.499, 8.506], [9.905, 12.466, 3.316], [3.882, 9.44, 1.465], [5.594, 2.5, 8.156], [3.618, 3.874, 0.43], [2.547, 1.404, 1.044], [12.53, 6.266, 2.276]]}}, "structure_relaxed_by_dft": {"cubic_cell_side_angstrom": 13.164, "positions_angstrom": {"Ge": [[11.413, 5.391, 5.78], [11.181, 13.024, 11.548], [10.289, 7.161, 4.499], [4.512, 8.026, 3.285], [4.248, 10.882, 5.278], [5.685, 4.848, 6.802], [2.41, 8.094, 4.563], [1.818, 6.561, 12.715], [5.29, 5.639, 2.716], [11.585, 11.518, 6.154], [8.228, 10.472, 12.631], [4.143, 4.732, 4.837], [10.915, 9.606, 4.663], [9.834, 3.506, 6.509], [1.301, 10.896, 12.67], [10.306, 3.713, 12.557], [2.103, 5.886, 5.643], [2.242, 9.796, 6.324], [2.156, 6.251, 8.298], [2.556, 13.058, 4.271], [3.631, 2.201, 5.007], [8.107, 5.432, 6.529], [12.081, 11.425, 0.122], [0.862, 8.397, 2.729], [0.714, 11.363, 5.113]], "S": [[10.582, 6.66, 2.338], [1.549, 0.919, 2.438], [5.446, 8.955, 12.888], [3.013, 5.398, 1.714], [8.674, 2.791, 0.72], [2.376, 4.134, 9.389], [5.817, 11.643, 6.786], [0.706, 11.601, 9.025], [10.005, 13.016, 5.503], [4.768, 2.371, 1.29], [12.766, 10.225, 3.316], [5.675, 2.962, 10.071], [4.744, 5.249, 12.086], [8.937, 12.927, 12.328], [2.141, 2.754, 12.628], [4.09, 11.378, 1.869], [10.307, 3.856, 8.785], [10.807, 9.521, 12.521], [10.637, 6.675, 10.856], [9.362, 10.383, 3.255], [3.602, 9.615, 9.819], [10.738, 0.008, 9.297], [4.731, 12.35, 11.752], [13.031, 5.588, 0.483], [5.785, 9.565, 4.346], [5.698, 1.308, 4.461], [7.758, 13.068, 2.473], [7.311, 1.41, 7.566], [10.921, 0.462, 2.224], [4.008, 1.514, 7.327], [8.56, 6.848, 8.251], [10.661, 9.658, 8.961]], "Se": [[0.479, 8.18, 10.406], [7.948, 6.969, 4.692], [12.292, 6.617, 7.632], [11.96, 2.031, 12.108], [0.15, 4.944, 4.256], [7.198, 10.275, 10.334], [4.928, 6.327, 8.628]], "Si": [[4.307, 4.593, 10.084], [10.392, 5.959, 8.841], [3.21, 12.26, 0.107], [1.598, 10.194, 10.444], [5.117, 10.311, 11.251], [9.133, 0.78, 1.1], [5.775, 0.505, 6.401], [1.849, 8.822, 0.603], [11.419, 8.649, 10.678], [11.754, 11.461, 8.605], [9.577, 12.483, 3.459], [3.998, 9.294, 1.298], [5.713, 2.755, 7.987], [3.695, 3.951, 0.296], [2.923, 1.306, 0.853], [12.682, 6.445, 2.351]]}}, "run_times": ["a learned potential's quench at 0.5 K/ps in LAMMPS, 4 melts to a run, 4 runs (399 to 401 atoms): 8,189 to 8,534 s each on 4 vCPUs (AMD EPYC).", "a learned potential's quench of 6 small cells in LAMMPS (80 atoms): 407 s on 4 vCPUs (AMD EPYC).", "r²SCAN-D3 relaxation, 6 runs (79 to 81 atoms): 103 to 191 s each on 16 vCPUs (AMD EPYC).", "r²SCAN-D3 single point, 6 runs (79 to 81 atoms): 8 to 11 s each on 16 vCPUs (AMD EPYC).", "HSE06 single point, 6 runs (79 to 81 atoms): 21 to 38 s each on 16 vCPUs (AMD EPYC)."]}